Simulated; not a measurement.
{"formula": "Y2Rh6Si", "space_group": "Fm-3m", "property": "Bader charges", "method": {"name": "r²SCAN, with Bader's analysis of the density", "program": "our DFT code", "known_error": "In our tests on over 100 crystals, our DFT code's and VASP's mean charges of an element differed by 0.01 e in the median, and by about 0.3 e at most, in perchlorates, where our DFT code's match a calculation with all the electrons."}, "notes": ["A Bader charge is not an oxidation state: in a salt it's usually smaller, and in an alloy it also counts how the atoms share the space.", "Our own script averages the atoms' charges, and gives any maximum of the density on a bond between two like atoms of a non-metal or metalloid to those atoms.", "Electrons between the atoms, as in an electride, count as an atom's unless the density has a maximum there."], "values": {"mean_charges_e": {"Y": 1.75, "Rh": -0.82, "Si": 1.41}, "mean_basin_volumes_Å3": {"Y": 13.6, "Rh": 18.8, "Si": 7.8}}, "structure": {"cell": {"a": 8.391}, "sites": [["Y", "8c", 0.25, 0.25, 0.25], ["Rh", "24e", 0.2707, 0, 0], ["Si", "4a", 0, 0, 0]], "relaxed_in": "r²SCAN", "starting_structure": "a guess, made by putting other elements into another crystal's structure, and relaxing or resizing it with learned potentials"}, "ground_state": {"method": "r²SCAN", "program": "our DFT code", "energy_above_hull_meV_per_atom": 2, "magnetic_order": "none"}, "run_times": {"this_property": ["Our DFT code, r²SCAN single point with Bader charges (9 atoms, 9×9×9 k-mesh): 24 s on 4 vCPUs (AMD EPYC)."]}}